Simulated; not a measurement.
{"formula": "K4ZrS4", "space_group": "P-1", "property": "effective masses", "method": {"name": "r²SCAN+rVV10 without spin–orbit coupling or phonons, as the bare bands' conductivity masses, averaged over each edge's carriers at 300 K", "program": "The DFT code and BoltzTraP2 26.3.1", "known_error": "We have no test on bands as narrow as its holes', whose masses depend strongly on the functional, and whose real carriers often hop as small polarons, while in our tests the electrons' masses of 12 semiconductors were 8% off HSE06's."}, "notes": ["A carrier's mass is the harmonic mean over directions.", "The distance to the next band is the least at one k-point, among the states within 0.1 eV of the edge.", "Coordinates of k are in the reciprocal axes of the conventional cell.", "The remaining notes are on the crystal's structure and ground state.", "The gap in r²SCAN+rVV10 is typically 20 to 30% too narrow, by our tests."], "structure": {"cell": {"a": 7.565, "b": 7.922, "c": 10.629, "alpha": 74.18, "beta": 82.53, "gamma": 68.98}, "sites": [["K", "2i", 0.2114, 0.5072, 0.0612], ["K", "2i", 0.2154, 0.2214, 0.4429], ["K", "2i", 0.2812, 0.0389, 0.8604], ["K", "2i", 0.2725, 0.5481, 0.6534], ["Zr", "2i", 0.2377, 0.8471, 0.2548], ["S", "2i", 0.0423, 0.17, 0.1707], ["S", "2i", 0.0422, 0.6527, 0.3189], ["S", "2i", 0.4225, 0.8156, 0.4314], ["S", "2i", 0.4714, 0.7214, 0.0977]], "relaxed_in": "r²SCAN+rVV10", "starting_structure": "a guess, made by putting other elements into another crystal's structure, and relaxing or resizing it with learned potentials"}, "values": {"electron_mass_mₑ": 1.1, "electron_masses_by_direction_mₑ": {"at 21° from [1−1−1]": 0.76, "at 3° from [01−1]": 1.3, "at 21° from a": 1.4}, "electron_density_of_states_mass_mₑ": 1.0, "effective_density_of_conduction_states_at_300_K_per_cm3": 2.5e+19, "conduction_bottom_at": "Γ", "distance_to_the_next_conduction_band_eV": 0.01, "hole_mass_mₑ": 8.9, "hole_masses_by_direction_mₑ": {"at 27° from [10−1]": 5.4, "at 11° from [111]": 9.3, "at 25° from [1−11]": 23}, "hole_density_of_states_mass_mₑ": 10, "effective_density_of_valence_states_at_300_K_per_cm3": 8.2e+20, "valence_top_at": "near k = (−0.44, 0.14, 0.24)", "distance_to_the_next_valence_band_eV": 0.0}, "ground_state": {"method": "r²SCAN+rVV10", "program": "dft", "energy_above_hull_meV_per_atom": 0, "magnetic_order": "none"}, "run_times": {"this_property": ["r²SCAN+rVV10 single point with band energies, 6 runs (18 atoms, 18 k-points): from 8 s (bands at 133 k-points) to 62 s (bands at 320 k-points) on 16 vCPUs, summing to 3.4 min.", "BoltzTraP2, band interpolation and Boltzmann transport (18 atoms, 10 bands, 450 irreducible k-points): 7 s on 4 vCPUs (AMD EPYC).", "Together these used 55 vCPU-minutes."]}}